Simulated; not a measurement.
{"formula": "K4AtO6", "space_group": "R-3c", "property": "Bader charges", "method": {"name": "r²SCAN, with Bader's analysis of the density", "program": "our DFT code", "known_error": "In our tests on over 100 crystals, our DFT code's and VASP's mean charges of an element differed by 0.01 e in the median, and by about 0.3 e at most, in perchlorates, where our DFT code's match a calculation with all the electrons."}, "notes": ["A Bader charge is not an oxidation state: in a salt it's usually smaller, and in an alloy it also counts how the atoms share the space.", "Our own script averages the atoms' charges, and gives any maximum of the density on a bond between two like atoms of a non-metal or metalloid to those atoms.", "Electrons between the atoms, as in an electride, count as an atom's unless the density has a maximum there.", "The values leave out spin–orbit coupling.", "The remaining notes are on the crystal's structure and ground state.", "Nearly all the compounds of At from which the hull is built are copies of like elements' compounds, so a missing competing phase is likelier than usual.", "Spin–orbit coupling, left out unless a result names it, is strong in At. In our r²SCAN tests it raised four astatides' formation energies by 0.2 eV per At atom, lowered KAtF₄'s by as much, and narrowed the astatides' gaps by up to 0.9 eV.", "Without a U, r²SCAN can turn an insulating oxide or halide with moments into a metal.", "r²SCAN can give a metal moments that are too large, or that the real one lacks, and can choose the wrong order."], "caution": "The crystal's structure or ground state is in some doubt; see the notes after the results.", "structure": {"cell": {"a": 10.367, "c": 13.146}, "sites": [["K", "6a", 0, 0, 0.25], ["K", "18e", 0.3468, 0, 0.25], ["At", "6b", 0, 0, 0], ["O", "36f", 0.0196, 0.1664, 0.4124]], "relaxed_in": "r²SCAN", "starting_structure": "a guess, made by putting other elements into another crystal's structure, with its cell estimated from like compounds, by learned potentials and a fit to DFT's volumes"}, "values": {"mean_charges_e": {"K": 0.86, "At": 3.25, "O": -1.11}, "mean_basin_volumes_Å3": {"K": 20.3, "At": 11.1, "O": 17.9}}, "ground_state": {"method": "r²SCAN", "program": "our DFT code", "energy_above_hull_meV_per_atom": 85, "magnetic_order": "ferromagnetic", "kind_of_order_is_decided_in_this_method": false}, "notes_on_the_results": {"notes": ["The basins leave out 2% of the cell, where the density is under 0.001 electrons per bohr³.", "The remaining notes are on the crystal's structure and ground state.", "The magnetic order is undecided, since the lowest states are too close to rank with confidence.", "The ground state's Fermi level lies about 0.2 eV below a gap of about 1.5 eV, with 2 holes between them for every 22 atoms."]}, "run_times": {"this_property": ["Our DFT code, r²SCAN single point with Bader charges (22 atoms, 256 k-points, spin-polarised): 26 s on 16 vCPUs (AMD EPYC)."]}}